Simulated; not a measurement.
{"series": "Wet etching by peracetic acid with HF, as an oxidant, with 3 further water molecules: Ge–SiH₃, with H or OH on the centre", "what_changes": "the number of OH groups on the centre", "about": "These values are gathered from the members' own records, and the series may have further members that aren't given here. A pair of members is compared in the methods that have both. The methods disagree on it if two put it in opposite orders, each by more than any stated margin, and it's otherwise too close to tell if one is within that margin. Signs are counted likewise. A percentage is null where the mean size is within the margin. Agreement between methods doesn't show that they're right.", "quantities": [{"quantity": "the free-energy barrier at 25 °C, in kJ/mol, as the largest rise from the separate reactants, their complex or an intermediate", "methods_and_checks": ["Each cluster is a free molecule, whose name gives the bond that breaks after a dash, or as atoms 1 and 2 of its SMILES, and one step's rate isn't a film's etch rate. The functionals' values are def2-TZVPD single points by PySCF 2.15.1, in SMD water unless another continuum is named, on B3LYP-D4's structures, which a learned potential proposed, and with B3LYP-D4's vibrations. Any CCSD(T) is Psi4 1.11's DLPNO, with MP2's correction to the basis limit and ωB97M-V's solvation. The separate reactants are the cluster alone, and the etchant with its waters, each at 1 mol/L but for water, which is pure. Every method's barrier is along the path whose top is the lowest found by ωB97M-V, though it may start from a minimum beside that path, and every method's highest free energy is on that same path, which needn't be the lowest by the other methods. These calculations missed their check against measurements. ωB97M-V's barriers are 13 kJ/mol (17%) off on average for molecules in water, and order 49 of 53 clearly different pairs rightly, but its differences are about as far off as the measured ones are large. Against films' etch rates it's 27 kJ/mol (30%) off for Si, Ge and their compounds, and 44 (54%) too low for metals' oxides. It orders only 24 of 35 clear pairs of films rightly, and wrongly makes nitride faster than silica in dilute HF, and Ge slower than Si in H₂O₂.", "In our oxidations by peroxides, ωB97M-V is on average 14 kJ/mol (about 12% of the barrier) above CCSD(T) at 100 highest saddles whose O–O is over 1.7 Å, by up to 49, but on average level with it at 292 shorter ones. So a barrier with a long O–O is probably too high, and its choice between two mechanisms with unlike O–O lengths is unreliable.", "The products' complex is the lowest oxidised form that was found, which may lie further steps beyond the last saddle.", "The etchant's parts start together, and the cost of bringing them together from a dilute bath is left out."], "members": [{"member": "GeH₃–SiH₃", "note": "Oxidation in one step. Its zero leaves out the coming together of C₂H₄O₃ and HF from a dilute bath, whose free energy is +7 kJ/mol by ωB97M-V at 1 mol/L, from three waters round each.", "ωB97M-V": 120.3, "PBE0-D3(BJ)": 104.1, "r²SCAN-D4": 74.6, "LC-ωPBE-D3(BJ)": 138.0, "ωB97M-V in C-PCM": 132.5}, {"member": "GeH₂(OH)–SiH₃", "note": "Oxidation in several steps. Its zero leaves out the coming together of C₂H₄O₃ and HF from a dilute bath, whose free energy is +7 kJ/mol by ωB97M-V at 1 mol/L, from three waters round each.", "ωB97M-V": 86.4, "PBE0-D3(BJ)": 86.3, "r²SCAN-D4": 82.4, "LC-ωPBE-D3(BJ)": 105.7, "ωB97M-V in C-PCM": 97.5}, {"member": "Ge(OH)₃–SiH₃", "note": "Oxidation in several steps. Its zero leaves out the coming together of C₂H₄O₃ and HF from a dilute bath, whose free energy is +7 kJ/mol by ωB97M-V at 1 mol/L, from three waters round each. Its record lists a doubt.", "ωB97M-V": 75.4, "PBE0-D3(BJ)": 63.0, "r²SCAN-D4": 57.2, "LC-ωPBE-D3(BJ)": 79.8, "ωB97M-V in C-PCM": 69.9}], "agreement": {"margin": 4.0, "all methods": {"on_each_member's_sign": {"agree": 3, "disagree": 0}, "on_each_pair's_order": {"agree": 2, "disagree": 1}}, "PBE0-D3(BJ) against ωB97M-V": {"on_each_member's_sign": {"agree": 3, "disagree": 0}, "on_each_pair's_order": {"agree": 3, "disagree": 0}, "mean_difference": -9.57, "mean_absolute_difference_as_percent_of_the_mean_size": 10.2, "mean_absolute_difference_in_changes_between_members_as_percent_of_their_mean_size": 35.9}, "r²SCAN-D4 against ωB97M-V": {"on_each_member's_sign": {"agree": 3, "disagree": 0}, "on_each_pair's_order": {"agree": 2, "disagree": 1}, "mean_difference": -22.6, "mean_absolute_difference_as_percent_of_the_mean_size": 24.1, "mean_absolute_difference_in_changes_between_members_as_percent_of_their_mean_size": 92.9}, "LC-ωPBE-D3(BJ) against ωB97M-V": {"on_each_member's_sign": {"agree": 3, "disagree": 0}, "on_each_pair's_order": {"agree": 3, "disagree": 0}, "mean_difference": 13.8, "mean_absolute_difference_as_percent_of_the_mean_size": 14.7, "mean_absolute_difference_in_changes_between_members_as_percent_of_their_mean_size": 33.2}, "ωB97M-V in C-PCM against ωB97M-V": {"on_each_member's_sign": {"agree": 3, "disagree": 0}, "on_each_pair's_order": {"agree": 3, "disagree": 0}, "mean_difference": 5.93, "mean_absolute_difference_as_percent_of_the_mean_size": 10.2, "mean_absolute_difference_in_changes_between_members_as_percent_of_their_mean_size": 39.4}}}, {"quantity": "the path's highest free energy above the separate reactants at 25 °C, in kJ/mol", "methods_and_checks": ["Each cluster is a free molecule, whose name gives the bond that breaks after a dash, or as atoms 1 and 2 of its SMILES, and one step's rate isn't a film's etch rate. The functionals' values are def2-TZVPD single points by PySCF 2.15.1, in SMD water unless another continuum is named, on B3LYP-D4's structures, which a learned potential proposed, and with B3LYP-D4's vibrations. Any CCSD(T) is Psi4 1.11's DLPNO, with MP2's correction to the basis limit and ωB97M-V's solvation. The separate reactants are the cluster alone, and the etchant with its waters, each at 1 mol/L but for water, which is pure. Every method's barrier is along the path whose top is the lowest found by ωB97M-V, though it may start from a minimum beside that path, and every method's highest free energy is on that same path, which needn't be the lowest by the other methods. These calculations missed their check against measurements. ωB97M-V's barriers are 13 kJ/mol (17%) off on average for molecules in water, and order 49 of 53 clearly different pairs rightly, but its differences are about as far off as the measured ones are large. Against films' etch rates it's 27 kJ/mol (30%) off for Si, Ge and their compounds, and 44 (54%) too low for metals' oxides. It orders only 24 of 35 clear pairs of films rightly, and wrongly makes nitride faster than silica in dilute HF, and Ge slower than Si in H₂O₂.", "In our oxidations by peroxides, ωB97M-V is on average 14 kJ/mol (about 12% of the barrier) above CCSD(T) at 100 highest saddles whose O–O is over 1.7 Å, by up to 49, but on average level with it at 292 shorter ones. So a barrier with a long O–O is probably too high, and its choice between two mechanisms with unlike O–O lengths is unreliable.", "The products' complex is the lowest oxidised form that was found, which may lie further steps beyond the last saddle.", "The etchant's parts start together, and the cost of bringing them together from a dilute bath is left out."], "members": [{"member": "GeH₃–SiH₃", "ωB97M-V": 120.3, "PBE0-D3(BJ)": 104.1, "r²SCAN-D4": 74.6, "LC-ωPBE-D3(BJ)": 138.0, "ωB97M-V in C-PCM": 132.5}, {"member": "GeH₂(OH)–SiH₃", "ωB97M-V": 86.4, "PBE0-D3(BJ)": 86.3, "r²SCAN-D4": 82.4, "LC-ωPBE-D3(BJ)": 105.7, "ωB97M-V in C-PCM": 97.5}, {"member": "Ge(OH)₃–SiH₃", "ωB97M-V": 61.7, "PBE0-D3(BJ)": 63.0, "r²SCAN-D4": 57.2, "LC-ωPBE-D3(BJ)": 74.3, "ωB97M-V in C-PCM": 69.0}], "agreement": {"margin": 4.0, "all methods": {"on_each_member's_sign": {"agree": 3, "disagree": 0}, "on_each_pair's_order": {"agree": 2, "disagree": 1}}, "PBE0-D3(BJ) against ωB97M-V": {"on_each_member's_sign": {"agree": 3, "disagree": 0}, "on_each_pair's_order": {"agree": 3, "disagree": 0}, "mean_difference": -5.0, "mean_absolute_difference_as_percent_of_the_mean_size": 6.6, "mean_absolute_difference_in_changes_between_members_as_percent_of_their_mean_size": 29.9}, "r²SCAN-D4 against ωB97M-V": {"on_each_member's_sign": {"agree": 3, "disagree": 0}, "on_each_pair's_order": {"agree": 2, "disagree": 1}, "mean_difference": -18.1, "mean_absolute_difference_as_percent_of_the_mean_size": 20.2, "mean_absolute_difference_in_changes_between_members_as_percent_of_their_mean_size": 71.2}, "LC-ωPBE-D3(BJ) against ωB97M-V": {"on_each_member's_sign": {"agree": 3, "disagree": 0}, "on_each_pair's_order": {"agree": 3, "disagree": 0}, "mean_difference": 16.5, "mean_absolute_difference_as_percent_of_the_mean_size": 18.5, "mean_absolute_difference_in_changes_between_members_as_percent_of_their_mean_size": 11.4}, "ωB97M-V in C-PCM against ωB97M-V": {"on_each_member's_sign": {"agree": 3, "disagree": 0}, "on_each_pair's_order": {"agree": 3, "disagree": 0}, "mean_difference": 10.2, "mean_absolute_difference_as_percent_of_the_mean_size": 11.4, "mean_absolute_difference_in_changes_between_members_as_percent_of_their_mean_size": 8.4}}}]}